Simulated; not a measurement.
{"formula": "La2Ni4In5", "space_group": "Fmmm", "property": "orbital make-up of the electronic states", "method": {"name": "r²SCAN, with Löwdin's projections of the states", "program": "our DFT code", "known_error": "In our tests on 61 crystals, our DFT code and VASP agreed within 0.05 eV on a centre and 1 point on a share nine times in ten, but another choice of orbitals often changes a share by 10 to 60% of itself, and typically moves a centre by 0.1 eV, or by 0.3 for an early metal's d and 0.7 for a metal's p."}, "notes": ["Our DFT code projects the states on free atoms' orbitals, made orthogonal by Löwdin's method, and our own script averages over energy, so counts and shares are approximate.", "A shell's centre is the mean energy of the middle 80% of its filled states, over all its element's atoms, and its marks are the means around their 10% and 90% points. Its count includes its share of the bonds, so a formally empty shell has one too.", "Energies are from the Fermi level, and states are counted down to −12 eV, or −17 for La 5d, In 5s and In 5p. A shell may have gaps between its marks, so its centre is a mean and needn't be a level. Weight in a distant band can pull a mark far out, and the centre too.", "Densities of states are of both spins, and are converged to about 5%, except beside narrow peaks and in dips. Those at the Fermi level are averaged over about 0.1 eV, so beside a steep edge they take in its tail.", "The rest of the states lies in shells that aren't named, such as most elements' outer s, or in no orbital, as between the atoms. Most metals' empty p shells aren't projected on, so their neighbours' counts and shares take in part of that weight.", "The d shell of La is wide enough to take in part of the neighbours' states, so its weight in the filled states and at the Fermi level can be too high.", "The f shell of La is empty in the free atom, so its count is mixed in from other states, and its weight in the filled states and at the Fermi level depends much on the projection.", "These states are calculated without spin–orbit coupling, which would split In 5p."], "caution": "The crystal's structure or ground state is in some doubt; see the notes after the results.", "structure": {"cell": {"a": 6.002, "b": 10.974, "c": 14.168}, "sites": [["La", "8i", 0, 0, 0.3462], ["Ni", "16m", 0, 0.1166, 0.1472], ["In", "4a", 0, 0, 0], ["In", "8e", 0.25, 0.25, 0], ["In", "8f", 0.25, 0.25, 0.25]], "relaxed_in": "r²SCAN", "starting_structure": "a guess, made by putting other elements into a known structure and scaling its cell"}, "values": {"filled_shells": {"La 5d": {"electrons_per_atom": 2.1, "centre_eV": -2.13, "lower_mark_eV": -5.6, "upper_mark_eV": -0.3}, "La 4f": {"electrons_per_atom": 0.2, "centre_eV": -1.39, "lower_mark_eV": -3.3, "upper_mark_eV": -0.2}, "Ni 3d": {"electrons_per_atom": 8.9, "centre_eV": -1.62, "lower_mark_eV": -2.5, "upper_mark_eV": -0.8}, "In 5s": {"electrons_per_atom": 1.1, "centre_eV": -5.86, "lower_mark_eV": -8.3, "upper_mark_eV": -2.4}, "In 5p": {"electrons_per_atom": 2.2, "centre_eV": -2.88, "lower_mark_eV": -6.7, "upper_mark_eV": -0.5}}, "states_at_the_fermi_level_per_eV_per_atom": 0.66, "mean_states_per_eV_per_atom_in_ranges_from_the_fermi_level": {"−1.5 to 0 eV": 1.27, "−0.3 to 0 eV": 0.7, "0 to 0.3 eV": 0.62, "0 to 1.5 eV": 0.5}, "shares_at_the_fermi_level_percent": {"Ni 3d": 37, "In 5p": 30, "La 5d": 19, "In 5s": 3, "La 4f": 3, "the rest": 7}, "states_at_the_fermi_level_per_eV_per_atom_of_its_element": {"La 5d": 0.69, "La 4f": 0.098, "Ni 3d": 0.67, "In 5s": 0.048, "In 5p": 0.44}}, "ground_state": {"method": "r²SCAN", "program": "our DFT code", "energy_above_hull_meV_per_atom": 131, "magnetic_order": "none"}, "notes_on_the_results": {"notes": ["Within 1.5 eV of the Fermi level the density of states, per eV and atom and averaged over about 0.1 eV, is highest (2.62) at the lower end of that range. Within 1.5 eV of the Fermi level it is lowest (0.33) at +0.95 eV.", "The remaining notes are on the crystal's structure and ground state.", "The crystal's relaxation moved far from the starting structure."]}, "run_times": {"this_property": ["Our DFT code, r²SCAN single point with density of states (11 atoms, 7×7×7 k-mesh, 13×13×13 k-mesh for the density of states): 51 s on 16 vCPUs (AMD EPYC)."]}}